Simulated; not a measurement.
{"material": "amorphous Ta₄₀Si₃₆Sc₂₄ oxide", "family": "silicate, aluminate and oxynitride glasses", "design": {"Al": 0, "Mg": 0, "Sr": 0, "La": 0, "Y": 0, "Sc": 24, "Ta": 40, "Ti": 0, "nitrogen": 0}, "nominal_atomic_percent": {"Ta": 12.99, "Si": 11.69, "Sc": 7.79, "O": 67.53}, "method": "One small cell of this glass, which a learned potential quenched from the melt. r²SCAN in the DFT code relaxed the atoms without spin, in a cell whose volume the potential had set, and HSE06 was run on the result. A gap lies between a cell's highest filled and lowest empty levels at Γ, so tail and defect states count. The formation energy is from the elements' crystals and O₂ and N₂ molecules, with no correction. The quench is many orders of magnitude faster than any real melt's, and the glass has no hydrogen or pores, so a deposited film may be denser or lighter. This composition may crystallise or unmix when it is really melted.", "check_against_measurements": "None of these values has been checked against measurements.", "atoms_in_the_cell": {"O": 52, "Sc": 6, "Si": 9, "Ta": 10}, "shows_crystalline_order": false, "formation_energy_ev_per_atom": -3.079, "r2scan_gap_ev": 3.9, "hse06_gap_ev": 4.994, "relaxation": {"converged": true, "steps": 7, "energy_change_ev": -0.252, "largest_force_left_ev_per_angstrom": 0.031}, "structure_from_the_learned_potential": {"cubic_cell_side_angstrom": 10.334, "positions_angstrom": {"O": [[0.926, 0.877, 4.033], [4.09, 6.906, 4.707], [3.31, 4.041, 3.412], [8.862, 7.801, 1.852], [9.416, 2.542, 2.883], [1.915, 3.716, 8.65], [4.254, 6.867, 8.035], [3.484, 8.545, 0.766], [9.271, 10.153, 3.152], [0.974, 7.82, 1.036], [9.584, 9.564, 10.201], [6.799, 6.799, 8.409], [0.796, 5.021, 1.96], [7.006, 2.976, 1.728], [4.489, 4.096, 9.009], [3.829, 4.453, 6.42], [8.881, 6.354, 6.929], [1.937, 8.566, 4.083], [1.671, 6.067, 7.343], [3.397, 1.3, 8.557], [0.513, 1.01, 1.353], [1.996, 8.477, 9.023], [9.747, 7.749, 4.68], [7.984, 2.188, 5.075], [6.082, 2.108, 9.835], [4.556, 1.839, 5.184], [6.858, 0.245, 1.272], [0.682, 1.215, 9.066], [2.67, 6.079, 10.244], [3.08, 3.31, 0.823], [9.422, 7.018, 9.746], [3.152, 6.628, 2.482], [9.205, 4.855, 4.546], [1.389, 6.081, 4.365], [5.517, 5.287, 1.677], [7.448, 4.852, 10.125], [6.195, 4.218, 4.311], [6.672, 0.867, 6.852], [5.492, 8.948, 9.224], [7.145, 7.423, 4.074], [9.455, 4.242, 8.502], [4.261, 0.834, 0.803], [0.656, 3.552, 6.246], [8.683, 1.701, 0.012], [0.92, 9.728, 6.482], [6.025, 9.946, 4.172], [3.722, 9.799, 6.536], [5.816, 8.294, 1.915], [6.085, 8.53, 6.668], [8.68, 9.918, 5.742], [8.071, 5.101, 2.346], [9.191, 1.701, 7.335]], "Sc": [[2.271, 10.034, 7.911], [0.308, 5.558, 5.987], [5.446, 6.681, 3.204], [9.775, 6.244, 3.037], [7.958, 7.87, 5.805], [7.453, 9.145, 2.876]], "Si": [[10.037, 0.788, 10.298], [5.571, 7.795, 8.036], [7.173, 1.722, 0.612], [2.293, 7.705, 0.05], [9.778, 8.12, 0.564], [8.188, 1.071, 6.267], [2.634, 7.079, 4.016], [6.909, 4.624, 1.275], [10.2, 1.137, 2.836]], "Ta": [[8.404, 5.85, 8.759], [0.307, 2.91, 7.921], [2.581, 4.905, 1.713], [8.099, 3.588, 3.794], [5.292, 0.063, 5.802], [4.442, 3.664, 4.847], [0.361, 9.471, 4.782], [4.145, 2.391, 9.812], [5.087, 9.499, 0.65], [3.149, 5.253, 8.118]]}}, "structure_relaxed_by_dft": {"cubic_cell_side_angstrom": 10.334, "positions_angstrom": {"O": [[0.904, 0.87, 4.049], [4.049, 6.911, 4.7], [3.341, 4.061, 3.388], [8.917, 7.755, 1.859], [9.417, 2.535, 2.896], [1.948, 3.71, 8.601], [4.315, 6.855, 8.015], [3.51, 8.515, 0.728], [9.249, 10.156, 3.125], [1.007, 7.814, 1.0], [9.584, 9.562, 10.242], [6.851, 6.945, 8.523], [0.815, 5.02, 1.949], [6.993, 2.976, 1.712], [4.517, 4.083, 8.985], [3.827, 4.467, 6.392], [8.846, 6.364, 6.934], [1.895, 8.543, 4.073], [1.671, 6.027, 7.342], [3.438, 1.321, 8.496], [0.529, 1.015, 1.354], [2.014, 8.469, 8.991], [9.713, 7.738, 4.662], [7.974, 2.132, 5.059], [6.078, 2.079, 9.807], [4.55, 1.833, 5.201], [6.846, 0.25, 1.252], [0.687, 1.2, 9.062], [2.679, 6.056, 10.211], [3.043, 3.32, 0.772], [9.467, 7.027, 9.723], [3.119, 6.623, 2.485], [9.174, 4.822, 4.587], [1.351, 6.055, 4.375], [5.545, 5.305, 1.733], [7.452, 4.886, 10.146], [6.185, 4.133, 4.358], [6.672, 0.85, 6.886], [5.435, 9.046, 9.179], [7.105, 7.43, 4.066], [9.503, 4.307, 8.522], [4.226, 0.842, 0.8], [0.642, 3.53, 6.274], [8.692, 1.697, 0.018], [0.901, 9.74, 6.479], [6.022, 9.929, 4.23], [3.712, 9.739, 6.517], [5.812, 8.347, 1.938], [6.104, 8.542, 6.665], [8.685, 9.901, 5.739], [8.097, 5.066, 2.387], [9.193, 1.717, 7.316]], "Sc": [[2.279, 10.053, 7.892], [0.298, 5.535, 6.036], [5.381, 6.768, 3.176], [9.771, 6.237, 3.083], [7.951, 7.874, 5.796], [7.444, 9.141, 2.897]], "Si": [[10.055, 0.785, 10.297], [5.582, 7.848, 8.051], [7.169, 1.716, 0.596], [2.317, 7.688, 0.011], [9.812, 8.113, 0.569], [8.185, 1.045, 6.288], [2.594, 7.055, 4.021], [6.931, 4.638, 1.307], [10.202, 1.12, 2.83]], "Ta": [[8.397, 5.885, 8.777], [0.303, 2.938, 7.957], [2.591, 4.901, 1.689], [8.097, 3.549, 3.812], [5.286, 0.069, 5.833], [4.428, 3.642, 4.84], [0.36, 9.466, 4.784], [4.14, 2.399, 9.779], [5.063, 9.54, 0.631], [3.186, 5.248, 8.101]]}}, "run_times": ["a learned potential's quench at 7 K/ps in LAMMPS, 4 melts to a run, 4 runs (397 to 403 atoms): 3,892 to 3,955 s each on 4 vCPUs (AMD EPYC).", "a learned potential's quench of 6 small cells in LAMMPS (77 atoms): 203 s on 4 vCPUs (AMD EPYC).", "r²SCAN relaxation, 6 runs (77 atoms): 33 to 168 s each on 16 vCPUs (AMD EPYC, Intel Xeon).", "r²SCAN single point, 6 runs (77 atoms): 6 to 21 s each on 16 vCPUs (AMD EPYC, Intel Xeon).", "HSE06 single point, 6 runs (77 atoms): 34 to 95 s each on 16 vCPUs (AMD EPYC, Intel Xeon)."]}